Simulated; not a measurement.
{"formula": "AuAl5S8", "space_group": "F-43m", "property": "phonon spectrum", "method": {"name": "harmonic phonons by finite displacements in r²SCAN", "program": "The DFT code for the forces and phonopy 4.13 for the interpolation, with our own scripts for the force constants and sums", "known_error": "In our tests of r²SCAN on insulators without moments, the highest optical frequency at Γ, without any longitudinal shift, was typically 1.3% from the measured one (91 crystals) and the entropy at 298 K 1.2% (62), with nine in ten within about 6 and 4%, but one soft polar mode was 30% too low."}, "notes": ["The force constants are from frozen waves at 3 distinct wavevectors, on a superlattice that is at least 14 Å across.", "The LO–TO splitting is from Born charges and ε∞ found by perturbation theory with r²SCAN.", "The sums over the modes are given whether or not the crystal survives to each temperature, and leave out anharmonicity and thermal expansion.", "An instability between the calculated wavevectors could be missed, as could a weak one to a uniform strain.", "The Debye temperature is that of a Debye spectrum with the same mean frequency, and can lie far from the usual one, which rests on the sound waves.", "The dispersion's lines are in the reciprocal axes of the conventional cell, and run from Γ up to the wave that doubles the primitive cell. A point with * is interpolated, which is least sure for the lowest branches, and can make a real mode imaginary. At ζ = 0 the longitudinal modes have their shift for that direction.", "The values leave out spin–orbit coupling.", "The remaining notes are on the crystal's structure and ground state.", "The gap in r²SCAN is typically 20 to 30% too narrow, by our tests."], "structure": {"cell": {"a": 10.101}, "sites": [["Au", "4a", 0, 0, 0], ["Al", "4c", 0.25, 0.25, 0.25], ["Al", "16e", 0.6311, 0.6311, 0.6311], ["S", "16e", 0.3832, 0.3832, 0.3832], ["S", "16e", 0.8633, 0.8633, 0.8633]], "relaxed_in": "r²SCAN", "starting_structure": "a guess, made by putting other elements into another crystal's structure, and relaxing or resizing it with learned potentials"}, "values": {"has_imaginary_modes": false, "highest_frequency_cm-1": 485, "optical_frequencies_at_gamma_cm-1": [66, 66, 66, 121, 121, 121, 173, 173, 173, 175, 175, 201, 201, 201, 233, 233, 259, 259, 259, 310, 310, 310, 317, 317, 317, 348, 348, 360, 360, 360, 364, 364, 364, 373, 382, 457, 457, 457, 477], "frequencies_at_zone_boundary_cm-1": {"L": [38, 38, 59, 97, 97, 122, 123, 123, 168, 168, 200, 212, 213, 216, 216, 222, 227, 227, 242, 242, 254, 254, 289, 289, 310, 313, 320, 332, 332, 341, 341, 350, 350, 352, 367, 367, 391, 422, 422, 451, 459, 485], "X": [42, 42, 61, 123, 123, 130, 148, 148, 172, 180, 194, 194, 206, 208, 211, 226, 226, 232, 252, 252, 258, 270, 280, 280, 281, 320, 324, 328, 328, 338, 342, 350, 350, 358, 375, 375, 375, 423, 423, 443, 450, 459]}, "dispersion_cm-1": {"(ζ, 0, 0)": {"ζ = 0": [0, 0, 0, 66, 66, 66, 121, 121, 121, 173, 173, 174, 175, 175, 201, 201, 201, 233, 233, 259, 259, 264, 311, 311, 316, 317, 317, 317, 348, 348, 360, 360, 361, 364, 364, 373, 382, 438, 457, 457, 477, 477], "ζ = 1/2*": [39, 39, 55, 91, 91, 117, 127, 134, 134, 174, 177, 181, 181, 201, 205, 221, 221, 233, 249, 253, 253, 273, 294, 294, 313, 320, 326, 326, 328, 341, 344, 353, 353, 360, 368, 368, 388, 442, 442, 447, 456, 471], "ζ = 1": [42, 42, 61, 123, 123, 130, 148, 148, 172, 180, 194, 194, 206, 208, 211, 226, 226, 232, 252, 252, 258, 270, 280, 280, 281, 320, 324, 328, 328, 338, 342, 350, 350, 358, 375, 375, 375, 423, 423, 443, 450, 459]}, "(ζ, ζ, 0)": {"ζ = 0": [0, 0, 0, 66, 66, 66, 121, 121, 121, 173, 173, 174, 175, 175, 201, 201, 201, 233, 233, 259, 259, 264, 311, 311, 316, 317, 317, 317, 348, 348, 360, 360, 361, 364, 364, 373, 382, 438, 457, 457, 477, 477], "ζ = 1/2*": [36, 46, 57, 89, 117, 126, 134, 135, 162, 166, 178, 197, 198, 208, 216, 230, 233, 239, 241, 247, 254, 255, 286, 293, 303, 315, 322, 331, 331, 341, 341, 347, 349, 365, 366, 368, 389, 421, 434, 451, 455, 473], "ζ = 1": [42, 42, 61, 123, 123, 130, 148, 148, 172, 180, 194, 194, 206, 208, 211, 226, 226, 232, 252, 252, 258, 270, 280, 280, 281, 320, 324, 328, 328, 338, 342, 350, 350, 358, 375, 375, 375, 423, 423, 443, 450, 459]}, "(ζ, ζ, ζ)": {"ζ = 0": [0, 0, 0, 66, 66, 66, 121, 121, 121, 173, 173, 174, 175, 175, 201, 201, 201, 233, 233, 259, 259, 264, 311, 311, 316, 317, 317, 317, 348, 348, 360, 360, 361, 364, 364, 373, 382, 438, 457, 457, 477, 477], "ζ = 1/4*": [32, 32, 54, 76, 76, 121, 122, 127, 127, 169, 169, 190, 190, 192, 207, 215, 215, 238, 238, 259, 259, 262, 298, 298, 312, 314, 327, 327, 335, 344, 344, 356, 356, 364, 364, 365, 388, 441, 441, 448, 465, 483], "ζ = 1/2": [38, 38, 59, 97, 97, 122, 123, 123, 168, 168, 200, 212, 213, 216, 216, 222, 227, 227, 242, 242, 254, 254, 289, 289, 310, 313, 320, 332, 332, 341, 341, 350, 350, 352, 367, 367, 391, 422, 422, 451, 459, 485]}}, "density_of_states": {"bin_width_cm-1": 25, "percent_of_modes": [0, 5, 3, 2, 3, 7, 5, 5, 8, 10, 5, 5, 6, 12, 9, 3, 2, 4, 5, 1]}, "mean_frequency_cm-1": 263, "mean_frequency_by_element_cm-1": {"Au": 62, "Al": 283, "S": 276}, "debye_temperature_of_the_mean_frequency_K": 504, "widest_gap_cm-1": 23, "branch_groups": [{"branches": 37, "range_cm-1": [0, 391], "kinetic_energy_percent": {"S": 57, "Al": 35}}, {"branches": 5, "range_cm-1": [414, 485], "kinetic_energy_percent": {"S": 57, "Al": 43}}], "zero_point_energy_meV_per_atom": 48.9, "vibrational_free_energy_meV_per_atom": {"50 K": 49, "100 K": 46, "200 K": 34, "298 K": 14, "600 K": -90, "1000 K": -286}, "vibrational_entropy_J_per_K_mol_atoms": {"50 K": 2.1, "100 K": 6.5, "200 K": 16.4, "298 K": 24.4, "600 K": 40.4, "1000 K": 52.9}, "isochoric_heat_capacity_J_per_K_mol_atoms": {"50 K": 3.6, "100 K": 9.9, "200 K": 18.3, "298 K": 21.5, "600 K": 24.0, "1000 K": 24.6}, "isochoric_specific_heat_at_298_K_J_per_g_K": 0.511, "mean_on_site_force_constant_N_per_m": {"Au": 76, "Al": 146, "S": 162}, "rms_displacement_along_one_axis_at_298_K_Å": {"Au": 0.129, "Al": 0.091, "S": 0.084}, "rms_displacement_along_one_axis_at_0_K_Å": {"Au": 0.042, "Al": 0.053, "S": 0.048}}, "ground_state": {"method": "r²SCAN", "program": "dft", "energy_above_hull_meV_per_atom": 51, "magnetic_order": "none"}, "notes_on_the_results": {"notes": ["The optical frequencies at Γ are without the shift of the longitudinal modes, which takes none above the highest.", "The zone's boundary is listed only where a wave doubles the cell. The softest mode there has 83% of its kinetic energy on Au and 11% on S, and moves the atoms mostly across the wavevector. Au moves furthest."]}, "run_times": {"this_property": ["r²SCAN single point (14 atoms, 128 k-points): 15 s on 4 vCPUs (AMD EPYC).", "r²SCAN single point, 24 runs: from 9 s (14 atoms, 128 k-points) to 25 s (28 atoms, 64 k-points) on 16 vCPUs (AMD EPYC), summing to 7.6 min.", "r²SCAN DFPT permittivity and Born charges with their ground state (14 atoms, 4×4×4 k-mesh, further k-points of its own for the field's response): 12 s on 16 vCPUs (AMD EPYC).", "phonopy, phonon spectrum and thermal properties from given force constants (14 atoms): 3 s on 4 vCPUs (AMD EPYC).", "phonopy, phonon density of states from given force constants (14 atoms): 2 s on 4 vCPUs (AMD EPYC).", "phonopy, phonon dispersion from given force constants (14 atoms): 1 s on 4 vCPUs (AMD EPYC).", "Together these used 2.1 vCPU-hours."]}}